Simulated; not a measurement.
{"formula": "Sc3As2Te", "space_group": "P6_3/mmc", "property": "orbital make-up of the electronic states", "method": {"name": "r²SCAN, with Löwdin's projections of the states", "program": "our DFT code", "known_error": "In our tests on 61 crystals, our DFT code and VASP agreed within 0.05 eV on a centre and 1 point on a share nine times in ten, but another choice of orbitals often changes a share by 10 to 60% of itself, and typically moves a centre by 0.1 eV, or by 0.3 for an early metal's d and 0.7 for a metal's p."}, "notes": ["Our DFT code projects the states on free atoms' orbitals, made orthogonal by Löwdin's method, and our own script averages over energy, so counts and shares are approximate.", "A shell's centre is the mean energy of the middle 80% of its filled states, over all its element's atoms, and its marks are the means around their 10% and 90% points. Its count includes its share of the bonds, so a formally empty shell has one too.", "Energies are from the Fermi level, and states are counted down to −17 eV. A shell may have gaps between its marks, so its centre is a mean and needn't be a level. Weight in a distant band can pull a mark far out, and the centre too.", "Densities of states are of both spins, and are converged to about 5%, except beside narrow peaks and in dips. Those at the Fermi level are averaged over about 0.1 eV, so beside a steep edge they take in its tail.", "The rest of the states lies in shells that aren't named, such as most elements' outer s, or in no orbital, as between the atoms. Most metals' empty p shells aren't projected on, so their neighbours' counts and shares take in part of that weight.", "The d shell of Sc is wide enough to take in part of the neighbours' states, so its weight in the filled states and at the Fermi level can be too high.", "These states are calculated without spin–orbit coupling, which would split Te 5p."], "values": {"filled_shells": {"Sc 3d": {"electrons_per_atom": 1.8, "centre_eV": -2.92, "lower_mark_eV": null, "upper_mark_eV": -0.5}, "As 4s": {"electrons_per_atom": 1.6, "centre_eV": -11.33, "lower_mark_eV": -11.9, "upper_mark_eV": -10.6}, "As 4p": {"electrons_per_atom": 4.1, "centre_eV": -3.25, "lower_mark_eV": -4.9, "upper_mark_eV": -2.2}, "Te 5s": {"electrons_per_atom": 1.7, "centre_eV": -12.31, "lower_mark_eV": -12.9, "upper_mark_eV": -11.2}, "Te 5p": {"electrons_per_atom": 4.7, "centre_eV": -3.95, "lower_mark_eV": -5.5, "upper_mark_eV": -2.3}}, "states_at_the_fermi_level_per_eV_per_atom": 0.3, "mean_states_per_eV_per_atom_in_ranges_from_the_fermi_level": {"−1.5 to 0 eV": 0.14, "−0.3 to 0 eV": 0.26, "0 to 0.3 eV": 0.38, "0 to 1.5 eV": 0.71}, "shares_at_the_fermi_level_percent": {"Sc 3d": 89, "As 4p": 4, "Te 5p": 2, "the rest": 6}, "states_at_the_fermi_level_per_eV_per_atom_of_its_element": {"Sc 3d": 0.53, "As 4s": 0.001, "As 4p": 0.031, "Te 5s": 0.003, "Te 5p": 0.033}}, "structure": {"cell": {"a": 3.955, "c": 19.525}, "sites": [["Sc", "2a", 0, 0, 0], ["Sc", "4f", "1/3", "2/3", 0.1514], ["As", "4f", "1/3", "2/3", 0.5795], ["Te", "2b", 0, 0, 0.25]], "relaxed_in": "r²SCAN", "starting_structure": "a guess, made by putting other elements into another crystal's structure, and relaxing or resizing it with learned potentials"}, "ground_state": {"method": "r²SCAN", "program": "our DFT code", "energy_above_hull_meV_per_atom": 0, "magnetic_order": "none"}, "notes_on_the_results": {"notes": ["Part of Sc 3d lies far down, among the s bands, which pull its lower mark down to −7.7 eV, so that isn't given as a value.", "Within 1.5 eV of the Fermi level the density of states, per eV and atom and averaged over about 0.1 eV, is highest (1.40) at the upper end of that range. Within 1.5 eV of the Fermi level it is lowest (0.052) at −1.00 eV."]}, "run_times": {"this_property": ["Our DFT code, r²SCAN single point with density of states (12 atoms, 300 k-points, 1,444-point k-mesh for the density of states): 34 s on 16 vCPUs (AMD EPYC)."]}}